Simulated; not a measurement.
{"series": "Selective deposition: each precursor on a layer of OctSH [1-octanethiol] on amorphous HfO₂ with 6.7 OH per nm²", "what_changes": "the precursor", "about": "These values are gathered from the members' own records, and the series may have further members that aren't given here. A pair of members is compared in the methods that have both. The methods disagree on it if two put it in opposite orders, each by more than any stated margin, and it's otherwise too close to tell if one is within that margin. Signs are counted likewise. A percentage is null where the mean size is within the margin. Agreement between methods doesn't show that they're right.", "quantities": [{"quantity": "the whole precursor's adsorption energy on the full layer, in eV", "methods_and_checks": ["Plane-wave PAW DFT on slabs in the DFT code. Learned potentials proposed the structures, r²SCAN+rVV10 converged them, and any other method is a single point on those. Energies have no zero-point terms. Each member has the fastest of its searched reactions, by transition-state theory at 250 °C and 10 Pa, so the sort can change along the series. A product can fall back until its by-product leaves, or until a further step uses it up, which is assumed to take a second. An H atom that splits off an arriving molecule on a metal is assumed not to return. The layer is one packing in a small periodic cell, on an ideal slab, and a missing molecule repeats in every cell. A real layer has a range of gaps, and boundaries and dirt, and can spread aside to make room. A co-reactant can also change it, as by hydrolysing a silane's remaining ligands. So these numbers don't say whether a real film grows. No barrier in a layer has been checked against a measurement. Forty cases on layers were searched again, from another seed and with twice the effort. In r²SCAN+rVV10, 76 bound states moved by 0.06 eV on average (5% of the binding), and three were lower by 0.2 to 0.9 eV. 126 reactions' tops moved by 0.15 eV (13% of their mean distance from the gas's level): 12 were lower by 0.2 to 1.3 eV, and 14 higher by 0.2 to 1.0. So the fastest rate at 250 °C moved over a hundredfold on 17 of 75 faces. Both searches share their potentials and their rules for sites, and can miss the same path. These are calculated steps on ideal slabs, and no forecast of whether or where a film grows, even where the methods agree. A rule that we built on such steps called 22 of 50 published cases of selective deposition rightly (44%), where always saying “no selectivity” gets 25."], "members": [{"member": "Hf(NMe₂)₄ [tetrakis(dimethylamido)hafnium]", "r²SCAN+rVV10": -0.67, "rev-vdW-DF2": -0.58, "optB88-vdW": -0.9, "HSE06-D3(BJ)": -0.65, "ωB97M-V": -0.76}, {"member": "HfCl₄ [hafnium tetrachloride]", "r²SCAN+rVV10": -0.38, "rev-vdW-DF2": -0.33, "HSE06-D3(BJ)": -0.44, "ωB97M-V": -0.44}]}, {"quantity": "the energy of the fastest reaction's top on the full layer, from the reactants, in eV"}, {"quantity": "the whole precursor's adsorption energy on the layer with one molecule missing, in eV", "methods_and_checks": ["Plane-wave PAW DFT on slabs in the DFT code. Learned potentials proposed the structures, r²SCAN+rVV10 converged them, and any other method is a single point on those. Energies have no zero-point terms. Each member has the fastest of its searched reactions, by transition-state theory at 250 °C and 10 Pa, so the sort can change along the series. A product can fall back until its by-product leaves, or until a further step uses it up, which is assumed to take a second. An H atom that splits off an arriving molecule on a metal is assumed not to return. The layer is one packing in a small periodic cell, on an ideal slab, and a missing molecule repeats in every cell. A real layer has a range of gaps, and boundaries and dirt, and can spread aside to make room. A co-reactant can also change it, as by hydrolysing a silane's remaining ligands. So these numbers don't say whether a real film grows. No barrier in a layer has been checked against a measurement. Forty cases on layers were searched again, from another seed and with twice the effort. In r²SCAN+rVV10, 76 bound states moved by 0.06 eV on average (5% of the binding), and three were lower by 0.2 to 0.9 eV. 126 reactions' tops moved by 0.15 eV (13% of their mean distance from the gas's level): 12 were lower by 0.2 to 1.3 eV, and 14 higher by 0.2 to 1.0. So the fastest rate at 250 °C moved over a hundredfold on 17 of 75 faces. Both searches share their potentials and their rules for sites, and can miss the same path. These are calculated steps on ideal slabs, and no forecast of whether or where a film grows, even where the methods agree. A rule that we built on such steps called 22 of 50 published cases of selective deposition rightly (44%), where always saying “no selectivity” gets 25."], "members": [{"member": "Hf(NMe₂)₄ [tetrakis(dimethylamido)hafnium]", "r²SCAN+rVV10": -0.73, "rev-vdW-DF2": -0.7, "optB88-vdW": -1.07, "HSE06-D3(BJ)": -0.77, "ωB97M-V": -0.81}, {"member": "HfCl₄ [hafnium tetrachloride]", "note": "It binds more strongly beyond a barrier to its entry.", "r²SCAN+rVV10": -0.41, "rev-vdW-DF2": -0.36, "optB88-vdW": -0.55, "HSE06-D3(BJ)": -0.47, "ωB97M-V": -0.46}]}, {"quantity": "the energy of the fastest reaction's top on the layer with one molecule missing, from the reactants, in eV"}]}